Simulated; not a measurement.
{"formula": "Cu3SnP7", "space_group": "P2_1/m", "property": "Bader charges", "method": {"name": "r²SCAN, with Bader's analysis of the density", "program": "our DFT code", "known_error": "In our tests on over 100 crystals, our DFT code's and VASP's mean charges of an element differed by 0.01 e in the median, and by about 0.3 e at most, in perchlorates, where our DFT code's match a calculation with all the electrons."}, "notes": ["Sites are numbered by element in the order of the structure's list, and are given only where an element's atoms differ by 0.05 e or more.", "A Bader charge is not an oxidation state: in a salt it's usually smaller, and in an alloy it also counts how the atoms share the space.", "Our own script averages the atoms' charges, and gives any maximum of the density on a bond between two like atoms of a non-metal or metalloid to those atoms.", "The values leave out spin–orbit coupling."], "values": {"mean_charges_e": {"Cu": 0.21, "Sn": 0.7, "P": -0.19}, "charges_of_unlike_sites_e": {"P1": -0.25, "P2": -0.27, "P3": -0.17, "P4": -0.1}, "mean_basin_volumes_Å3": {"Cu": 14.7, "Sn": 20.5, "P": 18.5}}, "structure": {"cell": {"a": 6.202, "b": 10.752, "c": 6.148, "beta": 108.74}, "sites": [["Cu", "2e", 0.1811, 0.25, 0.3898], ["Cu", "4f", 0.1888, 0.0935, 0.8153], ["Sn", "2e", 0.5269, 0.25, 0.7888], ["P", "2e", 0.7982, 0.25, 0.2239], ["P", "4f", 0.1961, 0.5882, 0.299], ["P", "4f", 0.3, 0.0942, 0.2075], ["P", "4f", 0.3277, 0.5744, 0.6739]], "relaxed_in": "r²SCAN", "starting_structure": "a guess, made by putting other elements into another crystal's structure, and relaxing or resizing it with learned potentials"}, "ground_state": {"method": "r²SCAN", "program": "our DFT code", "energy_above_hull_meV_per_atom": 18, "magnetic_order": "none"}, "notes_on_the_results": {"notes": ["The remaining notes are on the crystal's structure and ground state.", "At its size, the gap in r²SCAN is typically 20 to 40% too narrow, by our tests, and can be under half the real one."]}, "run_times": {"this_property": ["Our DFT code, r²SCAN single point with Bader charges (22 atoms, 108 k-points): 19 s on 16 vCPUs (Intel Xeon)."]}}